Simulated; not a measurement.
{"formula": "CoPd3Te8", "space_group": "C2/m", "property": "orbital make-up of the electronic states", "method": {"name": "r²SCAN+rVV10, with Löwdin's projections of the states", "program": "our DFT code", "known_error": "In our tests on 61 crystals, our DFT code and VASP agreed within 0.05 eV on a centre and 1 point on a share nine times in ten, but another choice of orbitals often changes a share by 10 to 60% of itself, and typically moves a centre by 0.1 eV, or by 0.3 for an early metal's d and 0.7 for a metal's p."}, "notes": ["Our DFT code projects the states on free atoms' orbitals, made orthogonal by Löwdin's method, and our own script averages over energy, so counts and shares are approximate.", "A shell's centre is the mean energy of the middle 80% of its filled states, over all its element's atoms, and its marks are the means around their 10% and 90% points. Its count includes its share of the bonds, so a formally empty shell has one too.", "Energies are from the Fermi level, and states are counted down to −12 eV, or −17 for Te 5s and Te 5p. A shell may have gaps between its marks, so its centre is a mean and needn't be a level. Weight in a distant band can pull a mark far out, and the centre too.", "Densities of states are of both spins, and are converged to about 5%, except beside narrow peaks and in dips. Those at the Fermi level are averaged over about 0.1 eV, so beside a steep edge they take in its tail.", "The rest of the states lies in shells that aren't named, such as most elements' outer s, or in no orbital, as between the atoms. Most metals' empty p shells aren't projected on, so their neighbours' counts and shares take in part of that weight.", "These states are calculated without spin–orbit coupling, which would split Te 5p."], "values": {"filled_shells": {"Co 3d": {"electrons_per_atom": 8.0, "centre_eV": -1.81, "lower_mark_eV": -3.6, "upper_mark_eV": -0.9}, "Pd 4d": {"electrons_per_atom": 9.1, "centre_eV": -3.85, "lower_mark_eV": -5.4, "upper_mark_eV": -2.3}, "Te 5s": {"electrons_per_atom": 1.9, "centre_eV": -11.68, "lower_mark_eV": -13.0, "upper_mark_eV": -6.9}, "Te 5p": {"electrons_per_atom": 4.1, "centre_eV": -3.47, "lower_mark_eV": -5.9, "upper_mark_eV": -0.9}}, "states_at_the_fermi_level_per_eV_per_atom": 0.35, "mean_states_per_eV_per_atom_in_ranges_from_the_fermi_level": {"−1.5 to 0 eV": 0.62, "−0.3 to 0 eV": 0.34, "0 to 0.3 eV": 0.43, "0 to 1.5 eV": 0.53}, "shares_at_the_fermi_level_percent": {"Te 5p": 65, "Pd 4d": 16, "Co 3d": 10, "Te 5s": 5, "the rest": 4}, "states_at_the_fermi_level_per_eV_per_atom_of_its_element": {"Co 3d": 0.43, "Pd 4d": 0.23, "Te 5s": 0.025, "Te 5p": 0.34}}, "structure": {"cell": {"a": 10.43, "b": 7.985, "c": 8.638, "beta": 126.73}, "sites": [["Co", "2a", 0, 0, 0], ["Pd", "2b", 0, 0.5, 0], ["Pd", "4f", 0.25, 0.25, 0.5], ["Te", "4i", 0.035, 0, 0.3196], ["Te", "4i", 0.4645, 0, 0.6656], ["Te", "8j", 0.2058, 0.2377, 0.1546]], "relaxed_in": "r²SCAN+rVV10", "starting_structure": "a guess, made by putting other elements into another crystal's structure, and relaxing or resizing it with learned potentials"}, "ground_state": {"method": "r²SCAN+rVV10", "program": "our DFT code", "energy_above_hull_meV_per_atom": 5, "magnetic_order": "none"}, "notes_on_the_results": {"notes": ["Within 1.5 eV of the Fermi level the density of states, per eV and atom and averaged over about 0.1 eV, is highest (0.94) at −1.10 eV. Within 1.5 eV of the Fermi level it is lowest (0.32) at −0.05 eV."]}, "run_times": {"this_property": ["Our DFT code, r²SCAN+rVV10 single point with density of states (12 atoms, 6×6×6 k-mesh, 12×12×12 k-mesh for the density of states): 93 s on 16 vCPUs (Intel Xeon)."]}}